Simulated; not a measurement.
{"formula": "MgIrCl6", "space_group": "C2", "property": "plasma frequency and Fermi velocity", "method": {"name": "r²SCAN+rVV10", "program": "The DFT code and BoltzTraP2 26.3.1", "known_error": "In our tests on 28 metals, its plasma frequencies missed the measured ones by 13% in the median and were mostly too high, most of all in the magnets Fe and FeSn, at 1.7 and 2.6 times the measured."}, "notes": ["BoltzTraP2 interpolated the bands from 904 irreducible k-points. The sums over the Fermi surface are at 300 K, without spin–orbit coupling. The plasma frequency is Drude's, unscreened. All electrons are taken to have one mean free path λ, which isn't calculated. Correlations that make electrons heavier are left out.", "These are the figures of the magnetic order that is given, and can change much with that order.", "The remaining notes are on the crystal's structure and ground state.", "The ground state's two gaps alone don't show whether spin–orbit coupling has inverted the bands.", "Without a U, r²SCAN+rVV10 can turn an insulating oxide or halide with moments into a metal.", "The magnetic orders were compared without spin–orbit coupling, which is strong on Ir, and can change which is lowest.", "r²SCAN+rVV10 can give a metal moments that are too large, or that the real one lacks, and can choose the wrong order."], "caution": "The crystal's structure or ground state is in some doubt; see the notes after the results.", "structure": {"cell": {"a": 6.1, "b": 10.584, "c": 6.014, "beta": 109.66}, "sites": [["Mg", "2a", 0, 0, 0], ["Ir", "2a", 0, 0.3318, 0], ["Cl", "4c", 0.2288, 0.1751, 0.2405], ["Cl", "4c", 0.2341, 0.3345, 0.7653], ["Cl", "4c", 0.2383, 0.4862, 0.2385]], "relaxed_in": "r²SCAN+rVV10", "starting_structure": "a guess, made by putting other elements into another crystal's structure, and relaxing or resizing it with learned potentials"}, "values": {"plasma_frequency_eV": 1.02, "rms_fermi_velocity_1e5_m_per_s": 1.24, "resistivity_times_mean_free_path_1e-16_ohm_m2": 61.8, "lowest_plasma_frequency_eV": 0.87, "highest_plasma_frequency_eV": 1.19, "resistivity_times_mean_free_path_along_best_axis_1e-16_ohm_m2": 48.5, "resistivity_times_mean_free_path_along_worst_axis_1e-16_ohm_m2": 84.8, "spin_polarisation_of_current_percent": -100}, "ground_state": {"method": "r²SCAN+rVV10", "program": "dft", "energy_above_hull_meV_per_atom": 0, "magnetic_order": "ferromagnetic", "kind_of_order_is_decided_in_this_method": false}, "notes_on_the_results": {"notes": ["The plasma frequency is 1.19 eV at 4° from c, 0.98 along b and 0.87 at 4° from the normal to the bc plane, with a root mean square of 1.02.", "The resistivity times λ is 48.5 × 10⁻¹⁶ Ω m² at 2° from c, 61.9 along b and 84.8 at 2° from the normal to the bc plane, with a harmonic mean of 61.8.", "The mean plasma frequency is 0.02 eV for the majority spin and 1.02 eV for the minority spin, which add in squares. In these sums the two spins have 0.00 and 0.60 states per eV and atom. With one relaxation time, the current's spin polarisation is 100%, in favour of the minority spin.", "The remaining notes are on the crystal's structure and ground state.", "The magnetic order is undecided, since the lowest states are too close to rank with confidence."]}, "run_times": {"this_property": ["r²SCAN+rVV10 single point with band energies, 5 runs (8 atoms, 8×8×8 k-mesh, spin-polarised): from 21 s (bands at 320 k-points) to 78 s (bands at 366 k-points) on 16 vCPUs, summing to 4.0 min.", "BoltzTraP2, band interpolation and Boltzmann transport, 3 runs (8 atoms, 5 bands): from 4 s (150 irreducible k-points) to 5 s (904 irreducible k-points) on 4 vCPUs (AMD EPYC), summing to 13 s.", "Together these used 65 vCPU-minutes."]}}